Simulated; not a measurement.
{"formula": "RaSnO3", "space_group": "Pm-3m", "property": "effective masses", "method": {"name": "r²SCAN without spin–orbit coupling or phonons, as the bare bands' conductivity masses, averaged over each edge's carriers at 300 K", "program": "The DFT code and BoltzTraP2 26.3.1"}, "notes": ["The distance to the next band is the least at one k-point, among the states within 0.1 eV of the edge.", "Spin–orbit coupling on its heavy atoms can change the masses markedly.", "The remaining notes are on the crystal's structure and ground state.", "Nearly all the compounds of Ra from which the hull is built are copies of like elements' compounds, so a missing competing phase is likelier than usual.", "The gap of an oxide of Zn, Cd, In or tetravalent Sn in r²SCAN is often half the real one."], "caution": "Some of these results are doubtful; see the notes after them.", "structure": {"cell": {"a": 4.181}, "sites": [["Ra", "1a", 0, 0, 0], ["Sn", "1b", 0.5, 0.5, 0.5], ["O", "3c", 0, 0.5, 0.5]], "relaxed_in": "r²SCAN", "starting_structure": "a guess, made by putting other elements into another crystal's structure, with its cell estimated from like compounds, by learned potentials and a fit to DFT's volumes"}, "values": {"electron_mass_mₑ": 0.17, "electron_density_of_states_mass_mₑ": 0.16, "effective_density_of_conduction_states_at_300_K_per_cm3": 1.6e+18, "conduction_bottom_at": "Γ", "distance_to_the_next_conduction_band_eV": 4.96, "hole_mass_mₑ": 2.1, "hole_density_of_states_mass_mₑ": 9.2, "effective_density_of_valence_states_at_300_K_per_cm3": 6.9e+20, "valence_top_at": "R", "distance_to_the_next_valence_band_eV": 0.0}, "ground_state": {"method": "r²SCAN", "program": "dft", "energy_above_hull_meV_per_atom": 0, "magnetic_order": "none"}, "notes_on_the_results": {"notes": ["Three bands meet at the valence top, to within 5 meV.", "The gap of these bands, 1.11 eV, is well under HSE06's with spin–orbit coupling, 2.01, so a light band's mass is probably too light."], "on_the_method": {"known_error": "These bands' gap is far from HSE06's, which our tests don't cover, and a light band's mass can then be off by a factor of two or more."}}, "run_times": {"this_property": ["r²SCAN single point with band energies, 7 runs (5 atoms, 128 k-points): from 3 s (bands at 1 k-point) to 21 s (bands at 320 k-points) on 4 vCPUs (Intel Xeon), summing to 85 s.", "BoltzTraP2, band interpolation and Boltzmann transport (5 atoms, 4 bands, 460 irreducible k-points): 22 s on 4 vCPUs (AMD EPYC).", "Together these used 7.1 vCPU-minutes."]}}